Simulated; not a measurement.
{"formula": "Zr(SeO3)2", "space_group": "P2_1/c", "property": "orbital make-up of the electronic states", "method": {"name": "r²SCAN, with Löwdin's projections of the states", "program": "our DFT code", "known_error": "In our tests on 61 crystals, our DFT code and VASP agreed within 0.05 eV on a centre and 1 point on a share nine times in ten, but another choice of orbitals often changes a share by 10 to 60% of itself, and typically moves a centre by 0.1 eV, or by 0.3 for an early metal's d and 0.7 for a metal's p."}, "notes": ["Our DFT code projects the states on free atoms' orbitals, made orthogonal by Löwdin's method, and our own script averages over energy, so counts and shares are approximate.", "A shell's centre is the mean energy of the middle 80% of its filled states, over all its element's atoms, and its marks are the means around their 10% and 90% points. Its count includes its share of the bonds, so a formally empty shell has one too.", "What a shell has below the lowest energy that is counted, as in the 2s bands of N, O and F, is left out, so its count can be short.", "Energies are from the valence-band top, and states are counted down to −12 eV. A shell may have gaps between its marks, so its centre is a mean and needn't be a level. Weight in a distant band can pull a mark far out, and the centre too.", "The shares of the highest filled and the lowest empty state are means over any states that are degenerate with them. Those within 0.3 eV can differ, since a flatter band nearby can outweigh that state.", "The rest of the states lies in shells that aren't named, such as most elements' outer s, or in no orbital, as between the atoms. Most metals' empty p shells aren't projected on, so their neighbours' counts and shares take in part of that weight.", "These states are calculated without spin–orbit coupling, which would split Se 4p.", "The remaining notes are on the crystal's structure and ground state.", "The gap in r²SCAN is typically 20 to 30% too narrow, by our tests."], "values": {"filled_shells": {"Zr 4d": {"electrons_per_atom": 1.8, "centre_eV": -3.48, "lower_mark_eV": -7.4, "upper_mark_eV": -1.1}, "Se 4p": {"electrons_per_atom": 2.0, "centre_eV": -4.64, "lower_mark_eV": -6.0, "upper_mark_eV": -1.0}, "O 2p": {"electrons_per_atom": 4.9, "centre_eV": -2.42, "lower_mark_eV": -6.0, "upper_mark_eV": -0.5}}, "shares_within_0.3_eV_of_the_valence_band_top_percent": {"O 2p": 77, "Se 4p": 10, "Zr 4d": 1, "the rest": 12}, "shares_within_0.3_eV_of_the_conduction_band_bottom_percent": {"Zr 4d": 57, "Se 4p": 25, "O 2p": 8, "the rest": 10}, "shares_of_the_highest_filled_state_percent": {"O 2p": 72, "Se 4p": 13, "the rest": 15}, "shares_of_the_lowest_empty_state_percent": {"Zr 4d": 56, "Se 4p": 28, "O 2p": 6, "the rest": 10}}, "structure": {"cell": {"a": 5.002, "b": 8.705, "c": 7.029, "beta": 110.5}, "sites": [["Zr", "2a", 0, 0, 0], ["Se", "4e", 0.349, 0.1318, 0.662], ["O", "4e", 0.108, 0.0411, 0.7421], ["O", "4e", 0.2375, 0.1832, 0.156], ["O", "4e", 0.3604, 0.641, 0.6215]], "relaxed_in": "r²SCAN", "starting_structure": "a guess, made by putting other elements into another crystal's structure, and relaxing or resizing it with learned potentials"}, "ground_state": {"method": "r²SCAN", "program": "our DFT code", "energy_above_hull_meV_per_atom": 0, "magnetic_order": "none"}, "run_times": {"this_property": ["Our DFT code, r²SCAN single point with density of states (18 atoms, 72 k-points, 756-point k-mesh for the density of states): 28 s on 16 vCPUs (AMD EPYC)."]}}